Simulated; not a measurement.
{"property": "binding of a point defect to a dislocation", "host": "W", "host_structure": "bcc", "dislocation": "1/2⟨111⟩ 71° mixed dislocation", "burgers_vector": "1/2⟨111⟩, 2.73 Å long", "line": "⟨111⟩", "glide_plane": "{110}", "defect": "interstitial He", "series": ["Interstitials at the 1/2⟨111⟩ 71° mixed dislocation in W, by defect", "Interstitial He at the dislocations of W, by dislocation", "Interstitial He at the 1/2⟨111⟩ 71° mixed dislocation in bcc elements, by host"], "definition": "The defect's energy in the perfect crystal less that at its best place found at the core, each over the same cell without it, so that a positive value means attraction. The defect is defined by the atoms added and removed, and may take any shape.", "cell": "A periodic cell of 609 atoms, 8.2 Å long along the line, has two straight dislocations of opposite sign. Each lies 22 Å from the nearest other, and the cell was strained to cancel its mean normal stresses across the line, which leaves shear stresses of up to 0.9 GPa. One dislocation takes the defect.", "method": "Plane-wave PAW DFT in our DFT code, at 0 K, with no vibrations or spin–orbit coupling. Every run has a cutoff of 330 eV (the middle of its fade, and below the program's default for many elements), with our DFT code's larger frozen core for W, and Gaussian smearing of 0.25 eV. PBEsol relaxed the structures, at its own lattice. The values in r²SCAN and RPBE are single points on those, scaled to each one's own volume. Each supercell's energy follows our DFT code's search for lower electronic states, magnetic ones included. The reference is a perfect supercell of 216 atoms with the same length along the line. Forces are under 0.02 eV/Å, with the atoms over 11 Å across the line from the defect held, on a 1×1×2 k-mesh that is shifted by a quarter step. Half-shifted meshes of 2×2×8 and 3×3×8 in the two cells, run from the same moments with no new search, change PBEsol's binding by -0.09 eV, which is added to each method's value. They also decide between places within 0.08 eV.", "search": "At the core the learned potential PET-MAD made 88 relaxations, from unlike hollows and other places and from random leaps. DFT relaxed 4 structures: the lowest of those. The perfect crystal was searched likewise, with 3 in DFT.", "known_errors": "This kind of calculation narrowly missed its check against measurements. r²SCAN gave 9 of 13 bindings within a factor of 1.5 (median error 18%), while H in Al, N in Fe, O in Ta and Ag in Al were 36 to 70% too weak. Differences between like cases had 13 of 16 signs right, but a median error of 53%, where 50% was allowed. That covers only the hosts Al, Fe, Ni, Cu, Ag, Ta and W. In a test with embedded-atom potentials, this cell bound a vacancy 9% more strongly in W and 9% more strongly in Fe than a cell over twice as wide. In 5 DFT repeats, a line at least half as long again changed the binding by 0.015 eV (3%) on average. In 11 random cases, a search twice as wide and from another seed changed none by over 0.03 eV (3%). On nine bindings in Al, Cu, Mo and W, eight of them in smaller cells, r²SCAN in VASP differed by 0.012 eV (2%) on average, and by at most 0.035 eV (9%). On 27 in Al, Nb and Ta it differed by 0.029 eV (4%) on average, and most for Fe, whose moments differed too: by 0.12 eV (14%) in Ta, and by 0.23 eV in Nb, where our DFT code found no binding. In 58 tests of r²SCAN, PBEsol and RPBE on small cells, these settings gave forces within 0.5% of those at 600 eV with the default cores.", "binding_energy_eV": {"PBEsol": 2.95, "r²SCAN": 3.07, "RPBE": 3.04}, "agreement": "All find attraction. They span 0.12 eV, or 4% of their mean size.", "structures_in_PBEsol": {"about": "Of the main states. Atoms are given in Å from the guest, with z along the line, and at the core y normal to {110}. The crystal's nearest neighbours are 2.73 Å apart. An interstitial's clean site is the six nearest atoms of the clean cell. A Löwdin charge depends on its basis, and suits only a comparison of the two places.", "clean_core": {"atoms_unlike_the_crystal's_by_common_neighbour_analysis_in_2.73_ang_of_line": {"other": 4}}, "at_the_core": {"ang_from_the_core's_middle": 1.6, "side": "away from the extra half-plane (stretched)", "clean_site's_Voronoi_volume_percent_over_the_crystal's": 7.0, "nearest_atoms": "1 W at 1.74 Å", "host_atoms_that_moved_over_0.3_bonds": 0, "Lowdin_charge_e": 0.19, "moment_added_to_the_cell_muB": 0.0, "atoms": ["He 0.00 0.00 0.00", "W 1.70 0.32 0.25", "W -2.08 0.29 -1.01", "W -1.40 -2.09 0.60", "W -0.24 2.41 1.02", "W 0.98 -2.08 -1.28", "W -2.00 0.31 1.78", "W 0.96 -2.07 1.46", "W 1.48 0.33 -2.50", "W -0.23 2.39 -1.72", "W -1.37 -2.05 -2.13", "W 1.46 0.33 2.99", "W 2.65 2.56 -0.70", "W 3.36 -1.89 -0.45", "W -3.06 2.55 -0.02"]}, "in_the_perfect_crystal": {"nearest_atoms": "4 W at 1.88–1.95 Å", "host_atoms_that_moved_over_0.3_bonds": 0, "Lowdin_charge_e": 0.25, "moment_added_to_the_cell_muB": 0.0, "atoms": ["He 0.00 0.00 0.00", "W 0.33 -1.79 0.46", "W -1.07 0.64 1.44", "W 1.72 0.64 -0.53", "W -1.07 0.64 -1.50", "W 1.59 0.59 2.25", "W 0.30 -1.64 -2.31", "W -2.29 -1.64 -0.49", "W 0.30 2.83 0.42", "W 0.29 -1.64 3.16", "W 2.89 -1.64 1.34", "W -2.28 -1.65 2.25", "W 2.88 -1.65 -1.40", "W 1.59 0.60 -3.22", "W -3.58 0.60 0.42", "W 0.30 2.83 -2.31", "W -2.29 2.84 -0.48"]}}, "run_times": ["PBEsol relaxation of the host alone in the dipole's cell, with a search for lower electronic states, in our DFT code (609 atoms): 134 s on one H200.", "a search of a defect's sites and shapes, with the learned potential PET-MAD, 2 runs (216 to 609 atoms): 339 to 836 s each on 16 vCPUs (AMD EPYC).", "PBEsol relaxation of the defect in the dipole's cell, with a search for lower electronic states, in our DFT code, 4 runs (610 atoms): 125 to 136 s each on one H100.", "PBEsol single point of the host alone in the dipole's cell, on a finer mesh, in our DFT code (609 atoms): 82 s on one H100.", "PBEsol single point of the defect in the dipole's cell, on a finer mesh, in our DFT code (610 atoms): 83 s on one H100.", "r²SCAN single point of the defect in the dipole's cell, with a search for lower electronic states, in our DFT code (610 atoms): 194 s on one H100.", "r²SCAN single point of the host alone in the dipole's cell, with a search for lower electronic states, in our DFT code (609 atoms): 190 s on one H200.", "RPBE single point of the defect in the dipole's cell, with a search for lower electronic states, in our DFT code (610 atoms): 105 s on one H100.", "RPBE single point of the host alone in the dipole's cell, with a search for lower electronic states, in our DFT code (609 atoms): 99 s on one H100.", "PBEsol relaxation of the host alone in the perfect supercell, with a search for lower electronic states, in our DFT code (216 atoms): 1,036 s on 8 vCPUs (AMD EPYC).", "PBEsol relaxation of the defect in the perfect supercell, with a search for lower electronic states, in our DFT code, 3 runs (217 atoms): 1,888 to 2,042 s each on 8 vCPUs (Intel Xeon).", "PBEsol single point of the host alone in the perfect supercell, on a finer mesh, in our DFT code (216 atoms): 25 s on one H200.", "PBEsol single point of the defect in the perfect supercell, on a finer mesh, in our DFT code (217 atoms): 35 s on one H100.", "r²SCAN single point of the defect in the perfect supercell, with a search for lower electronic states, in our DFT code (217 atoms): 27 s on one H100.", "r²SCAN single point of the host alone in the perfect supercell, with a search for lower electronic states, in our DFT code (216 atoms): 1,299 s on 8 vCPUs (AMD EPYC).", "RPBE single point of the defect in the perfect supercell, with a search for lower electronic states, in our DFT code (217 atoms): 18 s on one H100.", "RPBE single point of the host alone in the perfect supercell, with a search for lower electronic states, in our DFT code (216 atoms): 767 s on 8 vCPUs (AMD EPYC)."]}